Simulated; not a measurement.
{"reaction": "NiCl2 + N2O → NiOCl2 + N2", "what": "Oxidation in the gas: N2O gives its O to the metal.", "about": "One reaction of two uncharged molecules in the gas. The first is a precursor for atomic layer or chemical vapour deposition, a fragment of one or the product of its earlier exchanges, and the other a co-reactant, etchant, by-product or radical that it may meet. Such reactions run where doses overlap, and are only analogues of those on a surface. The reaction was listed by rule, so the same pair may react faster in another way, and its molecules may never have been made. Each is taken as a monomer, though some, such as BH3 and many of Al's, dimerise. Formulas show which atoms are joined, and no multiple bonds.", "method": {"program": "PySCF 2.15.1, in Gaussian basis sets with density fitting. Elements beyond Kr have scalar-relativistic core potentials, and lighter ones no relativity.", "search": "The learned potential OrbMol-v2 searched each molecule's shapes, conformers and spins. It sought the path from random guesses with the bonds half made, and by drawing the free molecules together, and followed each saddle down on both sides. Isomers of one complex are taken to interconvert freely.", "structures": "The lowest few forms of each molecule and the lowest path's saddles were relaxed in ωB97X-D3(BJ), in def2-TZVP with def2-SVP on C and H. So were that path's intermediates, and the reactants' complex and the deepest one where the potential binds them by over 34 kJ/mol, in one whole spin. That functional also gave the harmonic vibrations (by finite differences), the dipoles, the Mayer bond orders and the Hirshfeld charges, whose free atoms are spherical, spin-restricted Hartree–Fock ones.", "energies": "Single points on those structures in def2-TZVPD, with no counterpoise correction. ωB97M-V is the main method, and each molecule has the spin that is lowest in it. Open shells are unrestricted, and so is a singlet saddle, pair's complex or molecule with a partly filled d shell, where ωB97X-D3(BJ) finds that lower. Those states were tested for stability only in that functional, from which the others start. The d⁰ molecules of Cr, Ru and Os were tested too, unless a doubt says otherwise, but are taken as open shells only where all four functionals prefer that by 8 kJ/mol or more, since exact exchange favours it. Other singlet molecules are restricted and untested. r²SCAN has no exact exchange, and usually puts barriers too low. Spin–orbit coupling is left out, but for the levels of free O, OH and halogen atoms, which are from separate first-order PBE0 runs in our DFT code.", "CCSD(T)": "On restricted Hartree–Fock orbitals with a frozen core, in def2-TZVPP, plus MP2's change on going to def2-QZVPP. It isn't extrapolated to a complete basis. Transition metals' outer s and p shells, and the d shells of Ga to Br and In to I, are correlated in these valence bases with no counterpoise correction, which overbinds their saddles and complexes (by up to 26 kJ/mol, or 39%, in a few tests in MP2).", "thermal_terms": "Ideal gases at 1 bar, of rigid rotors with unscaled harmonic vibrations, each in one conformer. The entropy of modes under about 100 cm⁻¹ is damped by Grimme's formula. All the methods share these terms.", "rates": "Transition-state theory from the free reactants over each saddle, with Eckart's tunnelling. That is in series with their meeting, as hard spheres 5 Å across, and with the products' parting, by detailed balance with such a meeting (or for a single product, with its falling apart at kT/h). They're forward rates, in the limit of high pressure, with any complex in a steady state. An error of 10 kJ/mol changes one eightfold at 300 °C. The shared entropies' error can be tenfold too, and isn't in the spread."}, "known_errors": ["Against measurements on small molecules, ωB97M-V missed three of our five marks. Its reaction enthalpies are off by 7 kJ/mol on average (8%) in 27 cases with no transition metal, which passed, and by 20 (24%) in 14 with one, which missed. Its 16 rates of abstraction are off threefold on average, which passed. Its 12 other rates are off twentyfold, and their changes between like cases by 106%, which missed. The worst are its only two of transition metals: Ti(NMe2)4 with NH3 is ten million times too slow, for no known reason, and Fe(CO)4 with H2, which changes spin, 20,000 times too fast. Its 20 activation energies are off by 7 kJ/mol (42%), which missed. In that order CCSD(T), which lacks that Ti case, is off by 6%, 16%, elevenfold, eightfold and 21%. Four more cases have no calculated rate. Nearly all the rates are of silanes and germanes, and none is of Mo, W, Ru, Rh or Ir, nor of an exchange between centres, a silylation, an addition to an oxo or a transfer of O.", "In 47 random cases with a rate, most of them small, a separate search from other random starts gave one over ten times higher in 1 (2%), by 300,000 times, and over ten times lower in 2.", "DFT refines only the potential's lowest saddle for a stage, unless that fails. "], "molecules": {"NiCl2": {"spin": "triplet", "charges_e": ["Ni +0.41"], "dipole_D": 0.01, "symmetry_number": 2}, "N2O": {"spin": "singlet", "reacting_bonds": ["N–O 1.18 Å, order 1.74"], "charges_e": ["N +0.22"], "dipole_D": 0.16, "symmetry_number": 1}, "NiOCl2": {"spin": "quintet", "other_spins_over_it_kJ_mol": {"triplet": {"ωB97M-V": 20.3, "PW6B95-D3(BJ)": 18.2, "PBE0-D3(BJ)": 19.8, "r²SCAN-D4": 8.6}, "singlet, as one determinant that mixes spins (⟨S²⟩ is 1.29 in ωB97M-V), so the pure spin's gap can be twice this": {"ωB97M-V": 23.2, "PW6B95-D3(BJ)": 28.4, "PBE0-D3(BJ)": 34.7, "r²SCAN-D4": 58.9}}, "reacting_bonds": ["Ni–O 1.70 Å, order 1.25"], "charges_e": ["Ni +0.38"], "dipole_D": 0.8, "symmetry_number": 2}, "N2": {"spin": "singlet", "dipole_D": 0.0, "symmetry_number": 2}}, "reaction_enthalpy_at_298_K_kJ_mol": {"ωB97M-V": 85.1, "PW6B95-D3(BJ)": 88.4, "PBE0-D3(BJ)": 96.0, "r²SCAN-D4": 24.3, "CCSD(T)": 54.7, "range": "71.7 kJ/mol, 103% of their mean size", "signs": "agree"}, "of_which_zero_point_kJ_mol": -10.5, "reaction_entropy_at_298_K_J_mol_K": 27.7, "ωB97M-V_reaction_free_energy_at_1_bar_kJ_mol": {"100 °C": 74.7, "200 °C": 71.7, "300 °C": 68.5, "400 °C": 65.4}, "paths": [{"whole_spin": "triplet", "tries": 616, "path": "The lowest found, which DFT didn't confirm whole, so it has no rate. A lower one may exist.", "stages": [{"no_saddle_in_DFT": "The potential has one between the reactants' complex and the products' complex. DFT converged one from it, but its descents didn't reach those minima.", "electronic_energy_of_the_potentials_saddle_over_the_free_reactants_kJ_mol": {"ωB97M-V": 190.7, "PW6B95-D3(BJ)": 192.8, "PBE0-D3(BJ)": 200.1, "r²SCAN-D4": 142.2, "range": "57.9 kJ/mol, 32% of their mean size", "signs": "agree"}}], "lowest_complexes_found": [{"what": "the reactants' complex", "enthalpy_over_the_free_reactants_at_298_K_kJ_mol": {"ωB97M-V": -32.7, "PW6B95-D3(BJ)": -24.5, "PBE0-D3(BJ)": -24.6, "r²SCAN-D4": -21.5, "range": "11.2 kJ/mol, 43% of their mean size", "signs": "agree"}, "entropy_at_298_K_J_mol_K": -111.7, "parting": ["N–O 1.20 Å, order 1.44"], "forming": ["Ni–O 2.19 Å, order 0.22"], "charge_on_the_first_reactants_atoms_e": -0.16, "spin_on_them": 1.96}]}, {"whole_spin": "quintet", "tries": 704, "path": "The lowest found. A lower one may exist.", "stages": [{"imaginary_mode_cm-1": "418i", "enthalpy_over_the_free_reactants_at_298_K_kJ_mol": {"ωB97M-V": 261.8, "PW6B95-D3(BJ)": 268.8, "PBE0-D3(BJ)": 262.2, "r²SCAN-D4": 230.2, "CCSD(T)": 272.4, "range": "42.2 kJ/mol, 16% of their mean size", "signs": "agree"}, "of_which_zero_point_kJ_mol": -12.0, "entropy_at_298_K_J_mol_K": -92.0, "parting": ["N–O 1.39 Å, order 0.95"], "forming": ["Ni–O 2.05 Å, order 0.37"], "charge_on_the_first_reactants_atoms_e": -0.17, "spin_on_them": 2.03, "structure_Å": "Ni 0.00 0.00 0.00; Cl -1.33 -0.23 1.63; Cl 1.72 -0.04 -1.21; N -2.16 2.84 0.19; N -1.20 2.62 -0.43; O -1.09 1.38 -1.06"}]}], "rates": {"whole_spin": "quintet", "caution": "Some of these results are doubtful; see the notes after them.", "°C": [100, 200, 300, 400], "log10_rate_constant_cm3_per_molecule_and_s": {"ωB97M-V": [-47.9, -40.0, -34.9, -31.2], "PW6B95-D3(BJ)": [-48.9, -40.8, -35.5, -31.8], "PBE0-D3(BJ)": [-47.9, -40.1, -34.9, -31.2], "r²SCAN-D4": [-43.5, -36.5, -32.0, -28.8], "CCSD(T)": [-49.4, -41.2, -35.8, -32.0], "range": [5.9, 4.7, 3.8, 3.2]}, "ωB97M-V_log10_chance_per_collision": [-38.5, -30.6, -25.5, -21.9], "ωB97M-V_limited_at_300_°C_by": "a saddle", "ωB97M-V_tunnelling_factor_at_the_highest_saddle": [1.1, 1.1, 1.0, 1.0], "notes_on_the_results": {"caution": ["The triplet path has no rate, and may lie lower, so the real rate may be far higher than the one given."]}}, "doubts": ["N2O's saddles are easily missed. In 49 such reactions of carbonyls, half as many tries again raised three rates (6%) by two to six powers of ten, so a far faster path may exist.", "Some of these results are doubtful; see the notes after them."], "notes_on_the_results": {"doubts": ["CCSD(T) is unsure for NiOCl2, whose T1 diagnostic is 0.074.", "The rate is the quintet path's, which the reactants in their lowest spins can reach only by a change of spin. That crossing wasn't calculated, and can make it far slower.", "The triplet path has no rate, and may lie lower, so the real rate may be far higher than the one given."]}, "run_times": ["search over shapes, conformers and spins, with the learned potential OrbMol-v2, 4 runs (2 to 4 atoms): 12 to 19 s each on 4 vCPUs (AMD EPYC, Intel Xeon).", "ωB97X-D3(BJ) relaxations and vibrations, and single points in four functionals, in PySCF, 2 runs (3 to 4 atoms): 596 to 1,632 s each on 16 vCPUs (AMD EPYC).", "ωB97X-D3(BJ) relaxations and vibrations, and single points in four functionals, in PySCF, 2 runs (2 to 3 atoms): 9 to 39 s each on 4 vCPUs (AMD EPYC).", "search for a reaction's path, with the learned potential OrbMol-v2, 6 runs (6 atoms): 195 to 495 s each on 16 vCPUs (AMD EPYC).", "ωB97X-D3(BJ) saddle search and vibrations, and single points in four functionals, in PySCF, 2 runs (6 atoms): 3,762 to 7,503 s each on 8 vCPUs (AMD EPYC, Intel Xeon).", "ωB97X-D3(BJ) relaxation of a complex, its vibrations, and single points in four functionals, in PySCF (6 atoms): 1,027 s on 8 vCPUs (AMD EPYC).", "CCSD(T) in a triple-zeta basis, and MP2 in that and a quadruple-zeta one, in PySCF (6 atoms): 5,216 s on 16 vCPUs (Intel Xeon).", "CCSD(T) in a triple-zeta basis, and MP2 in that and a quadruple-zeta one, in PySCF, 2 runs (3 to 4 atoms): 410 to 1,225 s each on 8 vCPUs (AMD EPYC).", "CCSD(T) in a triple-zeta basis, and MP2 in that and a quadruple-zeta one, in PySCF, 2 runs (2 to 3 atoms): 11 to 19 s each on 4 vCPUs (AMD EPYC)."]}